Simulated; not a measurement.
{"material": "Fm-3m ZrO₂(110) on C2/m BaBiO₃(111)", "family": "junctions of semiconductors and insulators", "design": {"substrate": "BaBiO3", "film": "ZrO2 Fm-3m", "fit": 1}, "method": "One abrupt interface between two stoichiometric slabs in vacuum, at 0 K, with the film strained to the substrate. Indices are on the axes of each space group's standard setting. Each crystal was relaxed beforehand in r²SCAN+rVV10 in VASP. The learned potential PET-MAD ranked its faces and endings, and with D3 chose the arrangement, and but for magnetic metals and some other magnets set the film's thinning and inner displacements and each slab's far face, which DFT holds as they are. r²SCAN+rVV10 in our DFT code (PAW, 480 eV, dipole correction) relaxed up to 6 Å on each side of the interface, and the same atoms of each slab alone, for up to three pairs of endings. The values are those of the pair with the highest work of separation less the cost of its two cuts, which is the potential's less what the bare slabs gain in DFT. Band edges are those of the unstrained bulk crystals in HSE06, plus any spin–orbit shift from r²SCAN in VASP, lined up by the atoms' potentials in each slab's middle, and followed to the interface along any field there.", "check_against_measurements": {"summary": "The valence offsets were compared with published measurements on 103 pairs, whatever face was measured, and the conduction offsets on 40, many of them derived from measured gaps. They were 0.91 and 0.93 eV off (root mean square). Half of the valence offsets were within 0.38 eV, but 19 missed by over 1 eV, and the worst by 3.9 eV. Sorted afterwards, those with a face that is said to be made neutral by a partly filled plane, or with a warning of a field, did no better than predicting no change, and those with a gap of over 6 eV were about 1.2 eV off. The work and the dipole are unchecked. About a fifth of the library was added after this comparison: most of its magnets, ordered alloys and semimetals, every crystal of over 24 atoms, and those with Pr, Nd or a noble gas.", "properties": {"valence offset": {"bar": "missed, with a mean error in a change of 0.92 eV, against a bar of 0.35 and 1.76 for predicting no change", "least_change_taken_as_resolved": "0.95 eV"}, "conduction offset": {"bar": "missed, with a mean error in a change of 0.70 eV, against a bar of 0.35 and 1.42 for predicting no change", "least_change_taken_as_resolved": "0.95 eV"}}}, "known_limit": "Our DFT code often warns that a k-mesh, which is shifted off Γ, lacks the crystal's symmetry. For 107 bulk crystals with that warning, the HSE06 gaps were within 0.1 eV of VASP's. Its effect on the slabs is untested.", "warnings": ["Spin–orbit coupling may close or invert BaBiO₃'s gap, which these edges don't allow for, so they may be out by a few tenths of an eV.", "Nothing tests how far the two crystals would react in time, or whether this interface could be grown. Other faces, endings or oxygen contents can give very different values."], "caution": "Some of these results are doubtful; see the notes after them.", "substrate": {"formula": "BaBiO3", "space_group": "C2/m", "lattice_lengths_A": [10.615, 6.133, 6.196], "face": "(111)", "cells_in_the_ending": 1, "outer_planes_before_relaxing": "O₂, Ba₂Bi₂O at 1.3 Å, O at 1.6 Å, O₂ at 2.7 Å", "on_the_relaxed_bare_face": "each element's outermost atom lies at a depth of 0.0 Å for O, 0.9 Å for Bi and 1.0 Å for Ba", "hse06_gap_eV": 0.59, "r2scan_rvv10_gap_without_spin_orbit_coupling_eV": 0.24, "spin_orbit_coupling_included": true, "bare_ionisation_energy_eV": 5.14, "bare_electron_affinity_eV": 4.55}, "film": {"formula": "ZrO2", "space_group": "Fm-3m", "lattice_lengths_A": [5.081, 5.081, 5.081], "face": "(110)", "cells_in_the_ending": 1, "outer_planes_before_relaxing": "ZrO₂, ZrO₂ at 1.8 Å", "on_the_relaxed_bare_face": "each element's outermost atom lies at a depth of 0.0 Å for O and 0.3 Å for Zr", "note": "The lattice lengths are the unstrained crystal's, and the bare levels the strained film's.", "hse06_gap_eV": 5.0, "r2scan_rvv10_gap_without_spin_orbit_coupling_eV": 3.89, "spin_orbit_coupling_included": true, "bare_ionisation_energy_eV": 6.45, "bare_electron_affinity_eV": 1.46}, "fit": "3 cells of ZrO₂(110) on 1 of BaBiO₃(111), with [1-1-2] along [1-10], in 53.4 Å² and 179 atoms; the film is strained by −0.9% and −1.6% in the plane and +1.0% along its normal", "values": {"valence_offset_eV": -1.8, "conduction_offset_eV": 2.61, "work_of_separation_J_per_m2": 2.04, "shortest_distance_across_A": 2.01, "interface_dipole_eV": -0.49, "alignment": "straddling (type I), with the lower conduction edge in BaBiO₃ and the higher valence edge in BaBiO₃"}, "standard_errors": {}, "definitions": {"valence_offset_eV": "The film's valence edge less the substrate's.", "conduction_offset_eV": "The film's conduction edge less the substrate's.", "work_of_separation_J_per_m2": "The energy to part the interface into two relaxed slabs, with the film still strained.", "shortest_distance_across_A": "The shortest distance between an atom of the substrate and one of the film.", "interface_dipole_eV": "How far joining raises the film's levels against the substrate's, from where a common vacuum level puts them."}, "search": ["the learned potential PET-MAD, with D3's dispersion, relaxed 32 placings of 2 pairs of endings, and has a work of separation of 2.11 J/m² for this one", "BaBiO₃ ends, before relaxing and in one cell of its face, in O₂, Ba₂Bi₂O at 1.3 Å, O at 1.6 Å, O₂ at 2.7 Å", "ZrO₂ ends, before relaxing and in one cell of its face, in ZrO₂, ZrO₂ at 1.8 Å"], "other_endings": ["in the same DFT with BaBiO₃ ending in O, O at 0.5 Å, Ba₂Bi₂O at 1.8 Å, O at 2.1 Å (the cut goes through a plane of O₂, and leaves it partly filled, with O), which ranks 0.89 J/m² behind: valence offset −0.96 eV, conduction offset +3.45 eV, dipole +0.30 eV and work of separation 1.21 J/m², with a bare ionisation energy of 5.19 eV for BaBiO₃ and Zr–O nearest across (its joined cell's furthest atom, of O, moved 1.66 Å; less sure, for a rearranged joined cell)"], "bonding": "shortest distance across 2.01 Å (Zr–O, the film's atom first); contacts within 1.17 times their covalent radii and 0.7 Å of both atoms' shortest: Zr–O 5.6 per nm² at 2.01–2.29 Å, O–Bi 1.9 per nm² at 2.06 Å, O–Ba 1.9 per nm² at 2.70 Å", "structure": {"cell_A": [[6.13, 0.0, 0.0], [0.037, 8.718, 0.0], [0.0, 0.0, 57.6]], "symbols": "O O O Ba Bi Bi Ba O O O O O O Ba Bi Bi Ba O O O O O O Ba Bi Bi Ba O O O O O O Ba Bi Bi Ba O O O O O O Ba Bi Bi Ba O O O O O O Ba Bi Bi Ba O O O O O O Ba Bi Bi Ba O O O O O O Ba Bi Bi Ba O O O Zr O O Zr O O Zr O O Zr O O Zr O O Zr O O Zr O O Zr O O Zr O O Zr O O Zr O O Zr O O Zr O O Zr O O Zr O O Zr O O Zr O O Zr O O Zr O O Zr O O Zr O O Zr O O Zr O O Zr O O Zr O O Zr O O Zr O O Zr O O Zr O O Zr O O Zr O O Zr O O Zr O O", "substrate_atoms": 80, "positions_from_the_learned_potential_A": [[5.2, 4.21, 7.08], [1.38, 8.54, 7.03], [3.27, 1.9, 8.12], [0.08, 2.0, 7.99], [3.34, 4.17, 7.92], [3.01, 8.54, 8.22], [0.17, 6.3, 8.07], [3.08, 6.43, 8.28], [4.96, 8.49, 9.01], [1.15, 3.94, 9.48], [1.97, 8.65, 10.0], [4.2, 4.19, 9.9], [0.09, 6.28, 10.91], [2.96, 6.27, 11.13], [6.06, 8.53, 11.12], [6.03, 4.18, 11.1], [2.96, 2.1, 11.14], [5.8, 2.1, 11.34], [1.62, 4.17, 12.35], [4.23, 8.23, 12.49], [4.78, 4.51, 12.81], [1.26, 8.57, 12.95], [3.2, 1.94, 13.93], [6.01, 2.0, 14.16], [2.97, 4.2, 14.19], [2.99, 8.56, 14.19], [6.06, 6.41, 14.21], [2.75, 6.47, 14.45], [4.72, 8.56, 15.42], [1.16, 3.9, 15.56], [1.72, 0.18, 15.89], [4.33, 4.24, 16.03], [0.17, 6.33, 17.01], [2.99, 6.39, 17.24], [6.08, 8.59, 17.27], [6.06, 4.24, 17.27], [3.0, 2.08, 17.29], [5.82, 2.14, 17.52], [1.66, 4.23, 18.5], [4.27, 8.29, 18.64], [4.83, 4.57, 18.97], [1.31, 8.63, 19.11], [3.24, 2.0, 20.09], [6.06, 2.06, 20.32], [3.02, 4.27, 20.34], [3.04, 8.62, 20.34], [6.11, 6.47, 20.37], [2.79, 6.53, 20.6], [4.77, 8.62, 21.58], [1.21, 3.96, 21.72], [1.77, 0.24, 22.04], [4.37, 4.3, 22.19], [0.22, 6.39, 23.16], [3.03, 6.45, 23.39], [6.12, 8.66, 23.42], [6.1, 4.3, 23.42], [3.04, 2.15, 23.45], [5.86, 2.2, 23.68], [1.71, 4.29, 24.66], [4.31, 8.35, 24.8], [4.87, 4.63, 25.12], [1.35, 8.69, 25.26], [3.28, 2.05, 26.12], [6.11, 2.11, 26.49], [3.07, 4.25, 26.48], [3.08, 8.72, 26.5], [6.15, 6.58, 26.44], [2.94, 6.6, 26.61], [4.88, 0.06, 27.73], [1.21, 4.04, 27.94], [1.81, 0.25, 28.15], [4.39, 3.9, 28.33], [5.78, 6.35, 29.11], [3.07, 6.54, 29.23], [5.95, 8.61, 29.68], [6.04, 4.32, 29.56], [2.86, 2.31, 29.9], [0.12, 2.16, 30.18], [1.68, 4.95, 30.58], [3.93, 8.56, 30.49], [5.7, 2.57, 50.31], [1.6, 3.32, 50.57], [3.69, 1.82, 50.57], [2.63, 2.57, 48.89], [2.62, 0.4, 48.71], [0.58, 1.85, 48.71], [5.71, 2.57, 46.83], [1.64, 3.29, 46.91], [3.67, 1.84, 46.9], [2.64, 2.57, 45.1], [2.64, 0.39, 45.1], [0.59, 1.85, 45.1], [5.7, 2.57, 43.28], [1.63, 3.29, 43.29], [3.65, 1.85, 43.29], [2.64, 2.57, 41.47], [2.64, 0.39, 41.47], [0.59, 1.85, 41.47], [5.7, 2.57, 39.66], [1.63, 3.29, 39.66], [3.65, 1.85, 39.66], [2.64, 2.57, 37.84], [2.64, 0.39, 37.84], [0.59, 1.85, 37.84], [5.71, 2.54, 36.01], [1.53, 3.32, 36.03], [3.59, 1.94, 35.97], [2.58, 2.52, 34.13], [2.7, 0.3, 34.24], [0.63, 1.66, 34.25], [5.69, 2.45, 32.4], [1.4, 3.4, 32.61], [3.6, 1.81, 32.44], [1.62, 5.48, 50.31], [3.65, 6.22, 50.57], [5.74, 4.73, 50.57], [4.69, 5.48, 48.89], [4.67, 3.31, 48.71], [2.64, 4.76, 48.71], [1.63, 5.47, 46.83], [3.69, 6.19, 46.91], [5.72, 4.74, 46.9], [4.7, 5.48, 45.1], [4.69, 3.29, 45.1], [2.64, 4.75, 45.1], [1.63, 5.48, 43.28], [3.68, 6.2, 43.29], [5.71, 4.75, 43.29], [4.7, 5.48, 41.47], [4.69, 3.29, 41.47], [2.64, 4.75, 41.47], [1.63, 5.48, 39.66], [3.68, 6.2, 39.66], [5.71, 4.75, 39.66], [4.7, 5.48, 37.84], [4.69, 3.29, 37.84], [2.64, 4.75, 37.84], [1.6, 5.46, 36.07], [3.64, 6.27, 36.04], [5.68, 4.83, 36.08], [4.68, 5.52, 34.35], [4.89, 3.39, 34.12], [2.76, 4.68, 34.32], [1.95, 5.45, 32.51], [3.87, 6.19, 32.5], [4.96, 4.1, 31.3], [3.68, 8.38, 50.31], [5.67, 0.41, 50.57], [1.67, 7.63, 50.57], [0.62, 8.38, 48.89], [0.6, 6.21, 48.71], [4.69, 7.66, 48.71], [3.69, 8.38, 46.83], [5.71, 0.38, 46.91], [1.65, 7.65, 46.9], [0.62, 8.38, 45.1], [0.62, 6.2, 45.1], [4.7, 7.66, 45.1], [3.69, 8.38, 43.28], [5.7, 0.39, 43.29], [1.63, 7.66, 43.29], [0.62, 8.38, 41.47], [0.62, 6.2, 41.47], [4.7, 7.66, 41.47], [3.69, 8.38, 39.66], [5.7, 0.39, 39.66], [1.63, 7.66, 39.66], [0.62, 8.38, 37.84], [0.62, 6.2, 37.84], [4.7, 7.66, 37.84], [3.72, 8.44, 36.07], [5.6, 0.47, 36.17], [1.5, 7.62, 35.96], [0.74, 8.27, 33.99], [0.6, 5.99, 34.0], [4.85, 7.68, 34.31], [3.8, 8.35, 32.53], [5.75, 0.35, 32.33], [1.77, 7.58, 32.31]], "relaxed_positions_A": [[5.2, 4.21, 7.08], [1.38, 8.54, 7.03], [3.27, 1.9, 8.12], [0.08, 2.0, 7.99], [3.34, 4.17, 7.92], [3.01, 8.54, 8.22], [0.17, 6.3, 8.07], [3.08, 6.43, 8.28], [4.96, 8.49, 9.01], [1.15, 3.94, 9.48], [1.97, 8.65, 10.0], [4.2, 4.19, 9.9], [0.09, 6.28, 10.91], [2.96, 6.27, 11.13], [6.06, 8.53, 11.12], [6.03, 4.18, 11.1], [2.96, 2.1, 11.14], [5.8, 2.1, 11.34], [1.62, 4.17, 12.35], [4.23, 8.23, 12.49], [4.78, 4.51, 12.81], [1.26, 8.57, 12.95], [3.2, 1.94, 13.93], [6.01, 2.0, 14.16], [2.97, 4.2, 14.19], [2.99, 8.56, 14.19], [6.06, 6.41, 14.21], [2.75, 6.47, 14.45], [4.72, 8.56, 15.42], [1.16, 3.9, 15.56], [1.72, 0.18, 15.89], [4.33, 4.24, 16.03], [0.17, 6.33, 17.01], [2.99, 6.39, 17.24], [6.08, 8.59, 17.27], [6.06, 4.24, 17.27], [3.0, 2.08, 17.29], [5.82, 2.14, 17.52], [1.66, 4.23, 18.5], [4.27, 8.29, 18.64], [4.83, 4.57, 18.97], [1.31, 8.63, 19.11], [3.24, 2.0, 20.09], [6.06, 2.06, 20.32], [3.02, 4.27, 20.34], [3.04, 8.62, 20.34], [6.11, 6.47, 20.37], [2.79, 6.53, 20.6], [4.77, 8.62, 21.58], [1.21, 3.96, 21.72], [1.77, 0.24, 22.04], [4.37, 4.3, 22.19], [0.22, 6.39, 23.16], [3.03, 6.45, 23.39], [6.12, 8.66, 23.42], [6.1, 4.3, 23.42], [3.04, 2.15, 23.45], [5.86, 2.2, 23.68], [1.71, 4.29, 24.66], [4.31, 8.35, 24.8], [4.87, 4.63, 25.12], [1.35, 8.69, 25.26], [3.28, 2.06, 26.11], [6.11, 2.11, 26.49], [3.07, 4.25, 26.49], [3.08, 8.72, 26.5], [6.15, 6.58, 26.44], [2.95, 6.59, 26.61], [4.88, 0.07, 27.75], [1.21, 4.02, 27.94], [1.8, 0.25, 28.14], [4.39, 3.88, 28.32], [5.75, 6.34, 29.08], [3.05, 6.57, 29.24], [5.96, 8.6, 29.69], [6.03, 4.32, 29.56], [2.87, 2.3, 29.89], [0.12, 2.15, 30.19], [1.67, 4.96, 30.58], [3.94, 8.56, 30.49], [5.7, 2.57, 50.32], [1.6, 3.32, 50.58], [3.69, 1.82, 50.58], [2.64, 2.57, 48.9], [2.62, 0.4, 48.72], [0.58, 1.85, 48.72], [5.71, 2.57, 46.84], [1.64, 3.29, 46.92], [3.67, 1.84, 46.91], [2.64, 2.57, 45.11], [2.64, 0.39, 45.11], [0.59, 1.85, 45.11], [5.71, 2.57, 43.29], [1.63, 3.3, 43.3], [3.65, 1.85, 43.29], [2.64, 2.57, 41.48], [2.64, 0.39, 41.48], [0.59, 1.85, 41.48], [5.71, 2.57, 39.67], [1.63, 3.3, 39.67], [3.65, 1.85, 39.67], [2.64, 2.57, 37.85], [2.64, 0.39, 37.85], [0.59, 1.85, 37.85], [5.71, 2.55, 36.01], [1.53, 3.33, 36.02], [3.58, 1.95, 35.97], [2.58, 2.52, 34.13], [2.71, 0.3, 34.24], [0.63, 1.65, 34.25], [5.7, 2.44, 32.4], [1.4, 3.4, 32.61], [3.61, 1.8, 32.44], [1.63, 5.48, 50.32], [3.65, 6.22, 50.58], [5.75, 4.73, 50.58], [4.69, 5.48, 48.9], [4.68, 3.31, 48.72], [2.64, 4.76, 48.72], [1.63, 5.48, 46.84], [3.69, 6.19, 46.92], [5.72, 4.74, 46.91], [4.7, 5.48, 45.11], [4.69, 3.3, 45.11], [2.64, 4.75, 45.11], [1.63, 5.48, 43.29], [3.68, 6.2, 43.3], [5.71, 4.75, 43.29], [4.7, 5.48, 41.48], [4.69, 3.3, 41.48], [2.64, 4.75, 41.48], [1.63, 5.48, 39.67], [3.68, 6.2, 39.67], [5.71, 4.75, 39.67], [4.7, 5.48, 37.85], [4.69, 3.3, 37.85], [2.64, 4.75, 37.85], [1.61, 5.46, 36.07], [3.62, 6.28, 36.04], [5.67, 4.84, 36.09], [4.68, 5.52, 34.36], [4.91, 3.39, 34.11], [2.77, 4.68, 34.32], [1.96, 5.45, 32.51], [3.89, 6.18, 32.49], [4.94, 4.08, 31.29], [3.68, 8.39, 50.32], [5.67, 0.41, 50.58], [1.67, 7.63, 50.58], [0.62, 8.39, 48.9], [0.6, 6.21, 48.72], [4.7, 7.66, 48.72], [3.69, 8.38, 46.84], [5.71, 0.38, 46.92], [1.65, 7.65, 46.91], [0.62, 8.38, 45.11], [0.62, 6.2, 45.11], [4.7, 7.66, 45.11], [3.69, 8.38, 43.29], [5.7, 0.39, 43.3], [1.64, 7.66, 43.29], [0.62, 8.38, 41.48], [0.62, 6.2, 41.48], [4.7, 7.66, 41.48], [3.69, 8.38, 39.67], [5.7, 0.39, 39.67], [1.64, 7.66, 39.67], [0.62, 8.38, 37.85], [0.62, 6.2, 37.85], [4.7, 7.66, 37.85], [3.72, 8.45, 36.07], [5.59, 0.49, 36.18], [1.48, 7.62, 35.95], [0.75, 8.27, 33.99], [0.61, 5.98, 33.99], [4.86, 7.68, 34.32], [3.81, 8.34, 32.54], [5.77, 0.33, 32.31], [1.79, 7.58, 32.3]], "largest_force_eV_per_A": 0.054}, "notes_on_the_results": {"warnings": ["The joined cell has rearranged, moving an atom of O in ZrO₂ by 1.5 Å, and another search could end elsewhere.", "The crystals have begun to react or mix, and the values include that. These atoms have lost at least half of their shortest bonds to their own crystal, and are bonded to the other: 1 O of ZrO₂ (from Zr to Bi)."]}, "run_times": ["structure search with the learned potential PET-MAD and D3 (179 atoms): 964 s on 16 vCPUs (AMD EPYC).", "r²SCAN+rVV10 potentials and edges of a bulk crystal in our DFT code, 2 runs (3 to 10 atoms): 3 to 6 s each on 16 vCPUs (AMD EPYC, Intel Xeon).", "HSE06 band edges of a bulk crystal in our DFT code, 2 runs (3 to 10 atoms): 7 to 16 s each on 16 vCPUs (AMD EPYC, Intel Xeon).", "r²SCAN+rVV10 relaxation of a slab in our DFT code, 5 runs (80 to 179 atoms): 123 to 1,030 s each on 16 vCPUs (Intel Xeon).", "r²SCAN+rVV10 single point of a slab in our DFT code, 5 runs (80 to 179 atoms): 140 to 659 s each on 16 vCPUs (Intel Xeon)."]}